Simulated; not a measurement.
{"formula": "Ba2ScSbO6", "space_group": "Fm-3m", "property": "lattice thermal conductivity", "of": {"temperature_K": 600}, "method": {"name": "the phonons' Boltzmann equation with three-phonon, four-phonon and isotope scattering, and wave-like tunnelling between branches, on forces from r²SCAN", "program": "The DFT code, phono3py 4.13 and FourPhonon 1.3, with our own scripts for the force constants", "known_error": "In our test of r²SCAN near 300 K on 44 crystals that are bonded in three dimensions, it lay typically 13% above single crystals' measured values and 50% above polycrystals', and one in ten was off by a factor of 2."}, "notes": ["The crystal is taken as perfectly ordered, and any mixing of its elements on one kind of site, as in a solid solution, would usually lower the conductivity, and greatly if their masses differ widely.", "The conductivity is a mean over directions, for the perfect lattice as it is at 0 K, whether or not that survives to this temperature.", "The force constants were fitted to the forces in 52 randomly displaced supercells, with Born charges found by perturbation theory with r²SCAN.", "The strongest bonds set the cubic forces' share, which says little of a loosely held atom.", "The carriers' medians are weighted by the heat that each mode carries, and that of the free path needn't be the product of the other two. These medians follow whichever modes still carry the heat, so more scattering can raise them.", "Branches are counted from the lowest at each wavevector.", "The phonons' mesh has 729 wavevectors, and a listed mode's share of the heat is that of all its equivalent wavevectors together. The modes nearest Γ also stand for the longer waves that the mesh misses, so their shares, and those of the lowest frequencies, depend on the mesh.", "Tunnelling between branches is in the conductivity, and is left out of the shares of the heat and of the medians.", "Wavevectors q are in the reciprocal axes of the conventional cell.", "The values leave out spin–orbit coupling.", "The remaining notes are on the crystal's structure and ground state.", "The gap in r²SCAN is typically 20 to 30% too narrow, by our tests."], "values": {"conductivity_W_per_m_K": 4.4, "isotopically_pure_conductivity_W_per_m_K": 4.4, "conductivity_in_100_nm_grains_W_per_m_K": 3.3, "frequency_below_which_heat_is_carried_in_100_nm_grains_cm-1": {"50%": 90, "90%": 310}, "percent_of_heat_by_the_lowest_three_branches_in_100_nm_grains": 57, "lattice_thermal_diffusivity_mm2_per_s": 1.6, "isochoric_heat_capacity_MJ_per_m3_K": 2.81, "heat_carriers": {"median_free_path_nm": 29, "median_speed_km_per_s": 3.2, "median_lifetime_ps": 6.5, "percent_of_heat_capacity_that_carries_half_the_heat": 0.73}, "frequency_below_which_heat_is_carried_cm-1": {"50%": 70, "90%": 268}, "percent_of_heat_by_frequency_cm-1": {"0 to 50": 20, "50 to 100": 47, "100 to 150": 6, "150 to 200": 11, "200 to 250": 4, "250 to 300": 3, "300 to 350": 3, "350 to 400": 2, "over 400": 3}, "percent_of_heat_by_branch": {"1": 19, "2": 21, "3": 29, "4": 2, "5": 0, "6": 2, "7 to 30": 27}, "modes_that_carry_the_most_heat": [{"branch": 3, "at": "q = (1/9, 1/9, 1/9)", "equivalent_wavevectors": 8, "frequency_cm-1": 52, "speed_km_per_s": 6.3, "lifetime_ps": 23, "percent_of_heat": 13.6}, {"branch": 3, "at": "q = (2/9, 0, 0)", "equivalent_wavevectors": 6, "frequency_cm-1": 57, "speed_km_per_s": 5.8, "lifetime_ps": 15, "percent_of_heat": 5.2}, {"branch": 3, "at": "q = (1/3, 1/9, 1/9)", "equivalent_wavevectors": 24, "frequency_cm-1": 90, "speed_km_per_s": 4.7, "lifetime_ps": 6.1, "percent_of_heat": 4.3}, {"branch": 1, "at": "q = (1/9, 1/9, 1/9)", "equivalent_wavevectors": 8, "frequency_cm-1": 30, "speed_km_per_s": 3.6, "lifetime_ps": 20, "percent_of_heat": 3.9}, {"branch": 2, "at": "q = (1/9, 1/9, 1/9)", "equivalent_wavevectors": 8, "frequency_cm-1": 30, "speed_km_per_s": 3.6, "lifetime_ps": 20, "percent_of_heat": 3.9}, {"branch": 3, "at": "q = (2/9, 2/9, 0)", "equivalent_wavevectors": 12, "frequency_cm-1": 80, "speed_km_per_s": 5.3, "lifetime_ps": 7.3, "percent_of_heat": 3.5}, {"branch": 1, "at": "q = (2/9, 0, 0)", "equivalent_wavevectors": 6, "frequency_cm-1": 35, "speed_km_per_s": 3.7, "lifetime_ps": 24, "percent_of_heat": 3.4}, {"branch": 2, "at": "q = (2/9, 0, 0)", "equivalent_wavevectors": 6, "frequency_cm-1": 35, "speed_km_per_s": 3.7, "lifetime_ps": 24, "percent_of_heat": 3.4}], "heat_capacity_weighted_anharmonic_linewidth_percent_of_frequency": 3.4, "cubic_forces_at_classical_thermal_displacements_percent_of_harmonic": 21, "four_phonon_percent_of_heat_carrying_phonons_scattering": 12, "tunnelling_percent_of_conductivity": 10}, "structure": {"cell": {"a": 8.221}, "sites": [["Ba", "8c", 0.25, 0.25, 0.25], ["Sc", "4a", 0, 0, 0], ["Sb", "4b", 0.5, 0.5, 0.5], ["O", "24e", 0.257, 0, 0]], "relaxed_in": "r²SCAN", "starting_structure": "a guess, made by putting other elements into a known structure and scaling its cell"}, "ground_state": {"method": "r²SCAN", "program": "dft", "energy_above_hull_meV_per_atom": 0, "magnetic_order": "none"}, "notes_on_the_results": {"notes": ["The conductivity would be 13% higher without four-phonon scattering, and 1% lower in the relaxation-time approximation.", "Our own correction for the longest sound waves, which phono3py's mesh samples poorly, gives 15% of the conductivity.", "The grains' walls are taken to scatter every phonon. The conductivity in grains includes 0.43 W/(m K) of tunnelling, which was calculated again with the walls' scattering added to the modes' widths.", "Tunnelling isn't calculated again for the mean values without four-phonon scattering and with one isotope of each element, but is held at 0.43 W/(m K).", "By the fitted force constants, the lowest optical mode at Γ is 121 cm⁻¹, with 100% of its kinetic energy on Ba; and the lowest mode of the waves that double the cell, at L, is 96 cm⁻¹, moving the atoms mostly across the wavevector, with 83% of its kinetic energy on Ba and 12% on Sb. A mode can be low because its atoms are heavy, so these shares needn't show which atom is held most loosely.", "A separate calculation of its harmonic spectrum, by frozen waves, found no imaginary mode at its own wavevectors.", "The remaining notes are on the crystal's structure and ground state.", "The crystal's relaxation began in space group P2_1/c with 20 atoms in the primitive cell, and ended within 0.03 Å of the higher symmetry of space group Fm-3m."]}, "run_times": {"this_property": ["Drawing of randomly displaced supercells: 1 s on 4 vCPUs (Intel Xeon).", "r²SCAN single point, 34 runs: from 12 s (30 atoms, 9 k-points) to 27 s (40 atoms, 12 k-points) on 4 vCPUs (AMD EPYC), summing to 11 min.", "r²SCAN single point, 22 runs (50 atoms): from 6 s to 16 s (both of those: 2×2×2 k-mesh) on 16 vCPUs (AMD EPYC), summing to 3.4 min.", "r²SCAN DFPT permittivity and Born charges with their ground state (10 atoms, 4×4×4 k-mesh, further k-points of its own for the field's response): 15 s on 4 vCPUs (AMD EPYC).", "phono3py and FourPhonon, phonon Boltzmann transport with three-phonon scattering and randomly sampled four-phonon processes, after a fit of force constants to given forces (10 atoms, 729 three-phonon q-points): 47 s on 16 vCPUs (AMD EPYC).", "Together these used 1.9 vCPU-hours."]}}